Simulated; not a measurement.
{"formula": "Ba6Au2Al", "space_group": "Immm", "property": "magnetic ground state among collinear orders", "method": {"name": "r²SCAN", "program": "dft", "known_error": "On metals with no moment on V to Ni or in an f shell in our tests, it told rightly whether a magnet has a net moment or is an antiferromagnet in 4 of 7, gave moments to 7 of 18 that have no magnetic order, and made weak magnets' moments several times too large. Its competing phases and elements may have used any of our builds. Put on one zero, their energies agreed within 0.13 meV per atom in nine of ten, but about one magnetic run in fifty ended in another state."}, "notes": ["The moments are spins alone, and a site's is that within a sphere whose radius is about 0.4 of its atom's shortest bond.", "A label such as Ba1 counts that element's sites, in the structure's order.", "The values with spin–orbit coupling rest on a further run, with no atom moved and the spins started along c. All the others leave it out.", "r²SCAN can give a metal moments that are too large, or that the real one lacks, and can choose the wrong order."], "caution": "Some of these results are doubtful; see the notes after them.", "values": {"magnetic_order": "ferromagnetic", "kind_of_order_is_decided_in_this_method": true, "net_moment_μB_per_formula_unit": 0.27, "magnetisation_T": 0.008, "site_moments_μB": {"Ba1": 0.04, "Au1": -0.05, "Al1": 0.09, "Al2": 0.2}, "spin_polarisation_at_fermi_level_percent": -8, "with_spin_orbit": {"sizes_of_spin_moments_μB": {"Al": {"from": 0.09, "to": 0.21}}, "net_spin_moment_μB_per_formula_unit": 0.41}, "without_it_on_the_same_k_points": {"sizes_of_spin_moments_μB": {"Al": {"from": 0.09, "to": 0.21}}, "net_spin_moment_μB_per_formula_unit": 0.3}, "list_of_orders": [{"order": "parallel spins", "energy_meV_per_magnetic_atom": 0}, {"order": "parallel spins on Al2 with the smaller Al2 opposed (0.2 μB on only half of the Al)", "energy_meV_per_magnetic_atom": 30}, {"order": "no moments", "energy_meV_per_magnetic_atom": 90}]}, "structure": {"cell": {"a": 10.843, "b": 11.66, "c": 11.97}, "sites": [["Ba", "8l", 0, 0.3196, 0.2427], ["Ba", "8m", 0.1864, 0, 0.1591], ["Ba", "8n", 0.2804, 0.3293, 0], ["Au", "4g", 0, 0.1794, 0], ["Au", "4i", 0, 0, 0.3771], ["Al", "2b", 0, 0.5, 0.5], ["Al", "2d", 0.5, 0, 0.5]], "relaxed_in": "r²SCAN", "starting_structure": "a guess, made by putting other elements into a known structure and scaling its cell"}, "ground_state": {"method": "r²SCAN", "program": "dft", "energy_above_hull_meV_per_atom": 39}, "notes_on_the_results": {"notes": ["By their coarse meshes of k-points, the list's energies can be several meV off.", "The polarisation is averaged over about 0.1 eV, and is negative since it favours the minority spin.", "This is the lowest state found from four collinear starts. The list's distances and energies, per magnetic atom, are from rougher runs with fewer k-points, on the structure relaxed from parallel spins. With the two compared states relaxed and with the full k-points, the best other state lies 56 meV per magnetic atom higher. The atoms that count as magnetic here are half of the Al."]}}